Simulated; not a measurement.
{"formula": "LiSr3TcO6", "space_group": "R-3c", "property": "effective masses", "method": {"name": "r²SCAN without spin–orbit coupling or phonons, as the bare bands' conductivity masses, averaged over each edge's carriers at 300 K", "program": "The DFT code and BoltzTraP2 26.3.1"}, "notes": ["A carrier's mass is the harmonic mean over directions.", "The distance to the next band is the least at one k-point, among the states within 0.1 eV of the edge.", "The masses are averaged over magnetic domains.", "The moments are held in their order, which a real crystal may have lost at 300 K. Another order, even of nearly the same energy, can halve or double a heavy mass.", "The remaining notes are on the crystal's structure and ground state.", "r²SCAN can choose the wrong magnetic order, or give one to a crystal that really has none."], "caution": "Some of these results are doubtful; see the notes after them.", "values": {"electron_mass_mₑ": 17, "electron_masses_by_direction_mₑ": {"in the ab plane": 32, "along c": 9.0}, "electron_density_of_states_mass_mₑ": 14, "effective_density_of_conduction_states_at_300_K_per_cm3": 1.4e+21, "distance_to_the_next_conduction_band_of_its_spin_eV": 0.0, "hole_mass_mₑ": 5.2, "hole_masses_by_direction_mₑ": {"in the ab plane": 21, "along c": 2.1}, "hole_density_of_states_mass_mₑ": 6.6, "effective_density_of_valence_states_at_300_K_per_cm3": 4.3e+20, "distance_to_the_next_valence_band_of_its_spin_eV": 0.03}, "structure": {"cell": {"a": 9.673, "c": 11.095}, "sites": [["Li", "6a", 0, 0, 0.25], ["Sr", "18e", 0.3578, 0, 0.25], ["Tc", "6b", 0, 0, 0], ["O", "36f", 0.0216, 0.1739, 0.395]], "relaxed_in": "r²SCAN", "starting_structure": "a guess, made by putting other elements into another crystal's structure, and relaxing or resizing it with learned potentials"}, "ground_state": {"method": "r²SCAN", "program": "dft", "energy_above_hull_meV_per_atom": 0, "magnetic_order": "antiferromagnetic"}, "notes_on_the_results": {"notes": ["The gap of these bands, 0.30 eV, is well under HSE06's, 1.62, but HSE06 can overstate the gaps of such compounds, so either may be the nearer.", "The real crystal may be a metal, without these band edges.", "The magnetic cell is twice as large as the crystal's primitive cell. That folds the bands, so the next band can be the same one, brought from another wavevector.", "The remaining notes are on the crystal's structure and ground state.", "A distortion to a lower symmetry strains the crystal by up to 1.4% and shifts atoms by up to 0.08 Å, which is averaged out in the structure that is given.", "Without a U, the gap in r²SCAN of a compound with moments on an open d shell can be several times too narrow."], "on_the_method": {"known_error": "We have no test on magnets or on bands as narrow as its electrons' and holes', whose masses depend strongly on the functional, and whose real carriers often hop as small polarons."}}, "run_times": {"this_property": ["r²SCAN single point with band energies, 6 runs (44 atoms, 64 k-points, spin-polarised): from 23 s (bands at 1 k-point) to 1.8 min (bands at 320 k-points) on 16 vCPUs (AMD EPYC), summing to 7.2 min.", "BoltzTraP2, band interpolation and Boltzmann transport (44 atoms, 12 bands, 575 irreducible k-points): 10 s on 4 vCPUs (AMD EPYC).", "Together these used 1.9 vCPU-hours."]}}